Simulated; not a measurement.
{"title": "Bi dissolved in NbB₂", "series": ["Bi in conducting borides, oxides and phosphides, on a metal's site", "Bi in conducting borides, oxides and phosphides, on a non-metal's site", "Guests in NbB₂, on the B site", "Guests in NbB₂, on the Nb site"], "method": "Plane-wave PAW DFT in our DFT code, in a neutral periodic cell of the ideal crystal, of fixed size, at 0 K, with no zero-point energy or spin–orbit coupling. The learned potential PET-OMat-S 1.0 proposed starting structures, and gives none of the values. r²SCAN relaxed them with quicker settings: a 2×2×2 k-mesh, a smearing of 0.2 eV, coarser grids, larger cores for a host's late metals, and plane waves that fade out around 390 eV. r²SCAN's energies are single points at those structures, on a 6×6×5 mesh (interpolated from a coarser one) with that cutoff at 390 eV and a search for lower electronic and magnetic states, and are extrapolated from a smearing of 0.1 eV to none. PBEsol, RPBE and optB86b-vdW gave single points on the coarse mesh, with spin only where r²SCAN has moments and with those structures stretched to each one's own lattice, and take r²SCAN's correction for the mesh.", "definitions": "A solution energy is that of putting one guest atom in the crystal, and is positive where that costs energy. The guest comes from rhombohedral Bi. A removed host atom joins its own pure element (body-centred cubic Nb; α-rhombohedral B), so energies for different sites aren't for one equilibrium. A relaxation volume is by how much the defect would swell the crystal at a fixed shape (which the bulk modulus also assumes), from the cell's pressure. The strain energy is roughly what that swelling would take off the solution energy, and hasn't been taken off.", "known_errors": "These solution energies haven't been checked against measurements. In tests, a final mesh 1.6 times as dense moved 9 solution energies by 0.03 eV on average (0.9% of their size, and 0.06 eV at most). Cells of twice the size moved 15 solution energies by 0.05 eV on average (1.4% of their size, and 0.19 eV at most). VASP in our DFT code's place moved 9 solution energies by 0.01 eV on average (0.3% of their size, and 0.03 eV at most).", "host": {"name": "NbB₂", "structure": "AlB₂ type", "space_group": "P6/mmm (191)", "r²SCAN lattice constants, Å": [3.102, 3.102, 3.324], "r²SCAN bulk modulus, GPa": 297, "supercell": "192 sites, at least 12.41 Å from their images", "formation energy, eV per atom": {"r²SCAN": -0.75, "PBEsol": -0.79, "RPBE": -0.71, "optB86b-vdW": -0.74}, "r²SCAN mean Bader charges, e": {"Nb": 1.42, "B": -0.71}}, "sites": {"on the Nb site": {"solution energy, eV": {"against pure Nb": {"r²SCAN": 8.88, "PBEsol": 8.46, "RPBE": 8.3, "optB86b-vdW": 8.3}}, "agreement": "r²SCAN, PBEsol, RPBE and optB86b-vdW put it from 8.30 to 8.88 eV, a spread of 7% of r²SCAN's value.", "in r²SCAN": {"guest's nearest atoms' distances, Å": {"B": [2.53, 2.53, 2.53, 2.53, 2.53, 2.53, 2.53, 2.53, 2.53, 2.53, 2.53, 2.53], "Nb": [3.14, 3.14, 3.14, 3.14, 3.14, 3.14]}, "guest's Bader charge, e": 1.13, "guest's Bader volume, Å³": 14.4, "guest's moment, μB": 0.0, "relaxation volume, Å³": 11.3, "those distances in the perfect crystal, Å": {"B": [2.44, 2.44, 2.44, 2.44, 2.44, 2.44, 2.44, 2.44, 2.44, 2.44, 2.44, 2.44], "Nb": [3.1, 3.1, 3.1, 3.1, 3.1, 3.1]}, "guest's distance from the site, Å": 0.0, "largest move of a host atom, Å": 0.1, "strain energy of the fixed cell, eV": 0.07, "atoms around the guest (x y z from it, Å)": "B 0.00 -1.83 -1.75; B 0.00 1.83 -1.75; B 0.00 -1.83 1.75; B 0.00 1.83 1.75; B -1.58 -0.91 -1.75; B -1.58 0.91 -1.75; B -1.58 -0.91 1.75; B -1.58 0.91 1.75; B 1.58 -0.91 1.75; B 1.58 -0.91 -1.75; B 1.58 0.91 1.75; B 1.58 0.91 -1.75; Nb -3.14 0.00 0.00; Nb -1.57 -2.72 0.00; Nb 3.14 0.00 0.00; Nb -1.57 2.72 0.00; Nb 1.57 -2.72 0.00; Nb 1.57 2.72 0.00; Nb 0.00 0.00 -3.41; Nb 0.00 0.00 3.41"}}, "on the B site": {"solution energy, eV": {"against pure B": {"r²SCAN": 12.16, "PBEsol": 12.05, "RPBE": 11.91, "optB86b-vdW": 11.85}}, "agreement": "r²SCAN, PBEsol, RPBE and optB86b-vdW put it from 11.85 to 12.16 eV, a spread of 3% of r²SCAN's value.", "in r²SCAN": {"guest's nearest atoms' distances, Å": {"B": [2.16, 2.16, 2.17], "Nb": [2.69, 2.69, 2.69, 2.69, 2.7, 2.7]}, "guest's Bader charge, e": -0.57, "guest's Bader volume, Å³": 18.1, "guest's moment, μB": 0.0, "relaxation volume, Å³": 25.4, "those distances in the perfect crystal, Å": {"B": [1.79, 1.79, 1.79]}, "guest's distance from the site, Å": 0.0, "largest move of a host atom, Å": 0.38, "strain energy of the fixed cell, eV": 0.34, "atoms around the guest (x y z from it, Å)": "B 1.87 1.07 0.00; B -1.87 1.07 0.00; B 0.00 -2.17 0.00; Nb -1.68 -0.97 -1.86; Nb 1.68 -0.97 -1.86; Nb 1.68 -0.98 1.86; Nb -1.68 -0.97 1.86; Nb 0.00 1.94 1.87; Nb 0.00 1.94 -1.87; B 1.57 2.73 0.00; B -1.57 2.73 0.00; B 1.58 -2.73 0.00; B -1.58 -2.73 0.00; B 3.16 -0.01 0.00; B -3.16 -0.01 0.00; B 0.00 0.00 -3.35; B 0.00 0.00 3.35"}}}, "notes_on_the_results": {"doubts": ["In r²SCAN this ideal crystal would gain by forming vacancies at any chemical potentials, so a real one probably differs from it, and nothing is given for an equilibrium."]}, "run_times": ["r²SCAN relaxation of the perfect supercell, in our DFT code (192 atoms): 84 s on 16 vCPUs (AMD EPYC).", "r²SCAN single points at the full cutoff, on the fine mesh with a search for lower electronic states, and on the coarse mesh, in our DFT code (192 atoms): 821 s on 16 vCPUs (AMD EPYC).", "single points in PBEsol, RPBE, optB86b-vdW, in our DFT code (192 atoms): 158 s on 8 vCPUs (AMD EPYC).", "relaxations of a reference crystal or molecule in each functional, in our DFT code, 8 runs (1 to 36 atoms): 5 to 50 s each on 8 vCPUs (AMD EPYC, Intel Xeon 6975P-C).", "a search for single sites' forms with the learned potential PET-OMat-S 1.0, which only proposes structures, 2 runs (192 atoms): 94 to 135 s each on 4 vCPUs (AMD EPYC).", "r²SCAN relaxations of one site, in our DFT code, 2 runs (192 atoms): 148 to 159 s each on 8 vCPUs (AMD EPYC 9755).", "r²SCAN single points at the full cutoff, on the fine mesh with a search for lower electronic states, and on the coarse mesh, in our DFT code, 2 runs (192 atoms): 35 to 37 s each on one H100.", "single points in PBEsol, RPBE, optB86b-vdW, in our DFT code, 2 runs (192 atoms): 11 s each on one H100."]}